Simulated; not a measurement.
{"material": "P-62m SrP(10-10) on F-43m TiNiSn(110)", "family": "junctions of semiconductors and insulators", "design": {"substrate": "TiNiSn", "film": "SrP", "fit": 1}, "method": "One abrupt interface between two stoichiometric slabs in vacuum, at 0 K, with the film strained to the substrate. Indices are on the axes of each space group's standard setting. Each crystal was relaxed beforehand in r²SCAN+rVV10 in VASP. The learned potential PET-MAD ranked its faces and endings, and with D3 chose the arrangement, and but for magnetic metals and some other magnets set the film's thinning and inner displacements and each slab's far face, which DFT holds as they are. r²SCAN+rVV10 in our DFT code (PAW, 480 eV, dipole correction) relaxed up to 6 Å on each side of the interface, and the same atoms of each slab alone, for up to three pairs of endings. The values are those of the pair with the highest work of separation less the cost of its two cuts, which is the potential's less what the bare slabs gain in DFT. Band edges are those of the unstrained bulk crystals in HSE06, plus any spin–orbit shift from r²SCAN in VASP, lined up by the atoms' potentials in each slab's middle, and followed to the interface along any field there.", "check_against_measurements": {"summary": "The valence offsets were compared with published measurements on 103 pairs, whatever face was measured, and the conduction offsets on 40, many of them derived from measured gaps. They were 0.91 and 0.93 eV off (root mean square). Half of the valence offsets were within 0.38 eV, but 19 missed by over 1 eV, and the worst by 3.9 eV. Sorted afterwards, those with a face that is said to be made neutral by a partly filled plane, or with a warning of a field, did no better than predicting no change, and those with a gap of over 6 eV were about 1.2 eV off. The work and the dipole are unchecked. About a fifth of the library was added after this comparison: most of its magnets, ordered alloys and semimetals, every crystal of over 24 atoms, and those with Pr, Nd or a noble gas.", "properties": {"valence offset": {"bar": "missed, with a mean error in a change of 0.92 eV, against a bar of 0.35 and 1.76 for predicting no change", "least_change_taken_as_resolved": "0.95 eV"}, "conduction offset": {"bar": "missed, with a mean error in a change of 0.70 eV, against a bar of 0.35 and 1.42 for predicting no change", "least_change_taken_as_resolved": "0.95 eV"}}}, "known_limit": "Our DFT code often warns that a k-mesh, which is shifted off Γ, lacks the crystal's symmetry. For 107 bulk crystals with that warning, the HSE06 gaps were within 0.1 eV of VASP's. Its effect on the slabs is untested.", "warnings": ["Nothing tests how far the two crystals would react in time, or whether this interface could be grown. Other faces, endings or oxygen contents can give very different values."], "caution": "Some of these results are doubtful; see the notes after them.", "substrate": {"formula": "TiNiSn", "space_group": "F-43m", "lattice_lengths_A": [5.893, 5.893, 5.893], "face": "(110)", "cells_in_the_ending": 1, "outer_planes_before_relaxing": "TiNiSn, TiNiSn at 2.1 Å", "on_the_relaxed_bare_face": "each element's outermost atom lies at a depth of 0.0 Å for Sn, 0.3 Å for Ti and 0.3 Å for Ni", "hse06_gap_eV": 0.6, "r2scan_rvv10_gap_without_spin_orbit_coupling_eV": 0.54, "spin_orbit_coupling_included": true, "bare_ionisation_energy_eV": 4.87, "bare_electron_affinity_eV": 4.27}, "film": {"formula": "SrP", "space_group": "P-62m", "lattice_lengths_A": [8.055, 8.055, 6.027], "face": "(10-10)", "cells_in_the_ending": 1, "outer_planes_before_relaxing": "SrP₂, Sr at 0.4 Å, Sr₂P₂ at 2.5 Å", "on_the_relaxed_bare_face": "each element's outermost atom lies at a depth of 0.0 Å for Sr and 0.2 Å for P", "note": "The lattice lengths are the unstrained crystal's, and the bare levels the strained film's.", "hse06_gap_eV": 1.14, "r2scan_rvv10_gap_without_spin_orbit_coupling_eV": 0.73, "spin_orbit_coupling_included": true, "bare_ionisation_energy_eV": 3.28, "bare_electron_affinity_eV": 2.14}, "fit": "1 cell of SrP(10-10) on 2 of TiNiSn(110), with [0001] along [001], in 49.1 Å² and 114 atoms; the film is strained by +3.5% and −2.2% in the plane and −0.4% along its normal", "values": {"valence_offset_eV": -0.42, "conduction_offset_eV": 0.13, "work_of_separation_J_per_m2": 1.95, "shortest_distance_across_A": 2.42, "interface_dipole_eV": -2.0, "alignment": "between types I and II, as the two conduction edges are nearly level"}, "standard_errors": {}, "definitions": {"valence_offset_eV": "The film's valence edge less the substrate's.", "conduction_offset_eV": "The film's conduction edge less the substrate's.", "work_of_separation_J_per_m2": "The energy to part the interface into two relaxed slabs, with the film still strained.", "shortest_distance_across_A": "The shortest distance between an atom of the substrate and one of the film.", "interface_dipole_eV": "How far joining raises the film's levels against the substrate's, from where a common vacuum level puts them."}, "search": ["the learned potential PET-MAD, with D3's dispersion, relaxed 32 placings, and has a work of separation of 1.90 J/m² for this one", "TiNiSn ends, before relaxing and in one cell of its face, in TiNiSn, TiNiSn at 2.1 Å", "SrP ends, before relaxing and in one cell of its face, in SrP₂, Sr at 0.4 Å, Sr₂P₂ at 2.5 Å"], "other_endings": [], "bonding": "shortest distance across 2.42 Å (P–Ni, the film's atom first); contacts within 1.17 times their covalent radii and 0.7 Å of both atoms' shortest: P–Ni 2.0 per nm² at 2.42 Å, P–Ti 4.1 per nm² at 2.44–2.69 Å, Sr–Ni 2.0 per nm² at 2.90 Å, Sr–Ti 2.0 per nm² at 3.09 Å, Sr–Sn 6.1 per nm² at 3.28–3.58 Å", "structure": {"cell_A": [[0.0, 5.893, 0.0], [-8.334, 0.0, 0.0], [0.0, 0.0, 64.0]], "symbols": "Ti Ni Sn Ti Ni Sn Ti Ni Sn Ti Ni Sn Ti Ni Sn Ti Ni Sn Ti Ni Sn Ti Ni Sn Ti Ni Sn Ti Ni Sn Ti Ni Sn Ti Ni Sn Ti Ni Sn Ti Ni Sn Ti Ni Sn Ti Ni Sn Ti Ni Sn Ti Ni Sn Ti Ni Sn Ti Ni Sn Ti Ni Sn Ti Ni Sn Sr P P Sr Sr Sr P P Sr P P Sr Sr P P Sr Sr Sr P P Sr P P Sr Sr P P Sr Sr Sr P P Sr P P Sr Sr P P Sr Sr Sr P P Sr P P Sr", "substrate_atoms": 66, "positions_from_the_learned_potential_A": [[-4.17, 5.79, 7.86], [-2.08, 4.35, 7.85], [-4.17, 2.87, 7.58], [-2.08, 2.94, 9.77], [-4.17, 1.46, 9.8], [-2.08, 0.01, 9.84], [-4.17, 0.0, 11.9], [-2.08, 4.42, 11.89], [-4.17, 2.95, 11.88], [-2.08, 2.95, 13.96], [-4.17, 1.47, 13.96], [-2.08, 0.0, 13.96], [-4.17, 0.0, 16.04], [-2.08, 4.42, 16.04], [-4.17, 2.95, 16.04], [-2.08, 2.95, 18.13], [-4.17, 1.47, 18.13], [-2.08, 0.0, 18.13], [-4.17, 0.0, 20.21], [-2.08, 4.42, 20.21], [-4.17, 2.95, 20.21], [-2.08, 2.95, 22.29], [-4.17, 1.47, 22.29], [-2.08, 0.0, 22.29], [-4.19, 5.89, 24.39], [-2.08, 4.41, 24.34], [-4.17, 2.96, 24.35], [-2.16, 2.96, 26.47], [-4.19, 1.47, 26.41], [-2.02, 0.03, 26.36], [-4.1, 5.73, 28.2], [-2.11, 4.42, 28.39], [-4.24, 2.81, 28.7], [-8.33, 5.79, 7.86], [-6.25, 4.35, 7.85], [-8.33, 2.87, 7.58], [-6.25, 2.94, 9.77], [-8.33, 1.46, 9.8], [-6.25, 0.01, 9.84], [-8.33, 0.0, 11.9], [-6.25, 4.42, 11.89], [-0.0, 2.95, 11.88], [-6.25, 2.95, 13.96], [0.0, 1.47, 13.96], [-6.25, 0.0, 13.96], [0.0, 0.0, 16.04], [-6.25, 4.42, 16.04], [0.0, 2.95, 16.04], [-6.25, 2.95, 18.13], [0.0, 1.47, 18.13], [-6.25, 0.0, 18.13], [0.0, 0.0, 20.21], [-6.25, 4.42, 20.21], [0.0, 2.95, 20.21], [-6.25, 2.95, 22.29], [0.0, 1.47, 22.29], [-6.25, 0.0, 22.29], [-8.31, 0.0, 24.34], [-6.26, 4.43, 24.39], [-8.33, 2.95, 24.4], [-6.17, 2.96, 26.49], [-8.32, 1.48, 26.45], [-6.33, 5.88, 26.51], [-0.12, 5.86, 28.66], [-6.28, 4.54, 28.73], [-8.27, 2.98, 28.42], [-5.76, 3.26, 56.42], [-3.49, 5.09, 56.22], [-3.49, 1.42, 56.22], [-0.79, 0.31, 56.19], [-5.12, 0.31, 53.97], [-2.28, 3.26, 54.05], [-7.65, 4.39, 54.16], [-7.65, 2.13, 54.15], [-0.61, 0.32, 51.91], [-3.44, 5.05, 51.73], [-3.49, 1.47, 51.74], [-6.15, 3.26, 51.56], [-1.99, 3.26, 49.59], [-7.61, 5.06, 49.42], [-7.66, 1.48, 49.41], [-4.78, 0.32, 49.25], [-0.92, 0.29, 47.1], [-6.43, 3.25, 47.1], [-3.52, 4.39, 47.1], [-3.44, 2.12, 47.1], [-4.78, 0.32, 44.96], [-7.61, 5.05, 44.79], [-7.66, 1.47, 44.79], [-1.99, 3.26, 44.62], [-6.15, 3.26, 42.64], [-3.44, 5.06, 42.47], [-3.5, 1.48, 42.47], [-0.61, 0.32, 42.3], [-5.09, 0.29, 40.16], [-2.27, 3.25, 40.16], [-7.69, 4.39, 40.16], [-7.61, 2.12, 40.16], [-0.61, 0.32, 38.02], [-3.44, 5.05, 37.84], [-3.49, 1.47, 37.85], [-6.15, 3.26, 37.67], [-1.99, 3.26, 35.7], [-7.61, 5.06, 35.53], [-7.66, 1.48, 35.52], [-4.81, 0.32, 35.42], [-0.94, 0.3, 33.24], [-6.41, 3.27, 33.16], [-3.51, 4.42, 33.31], [-3.53, 2.14, 33.34], [-4.76, 0.38, 31.19], [-7.45, 5.1, 30.76], [-7.76, 1.45, 30.83], [-1.94, 3.25, 31.01]], "relaxed_positions_A": [[-4.17, 5.79, 7.86], [-2.08, 4.35, 7.85], [-4.17, 2.87, 7.58], [-2.08, 2.94, 9.77], [-4.17, 1.46, 9.8], [-2.08, 0.01, 9.84], [-4.17, 0.0, 11.9], [-2.08, 4.42, 11.89], [-4.17, 2.95, 11.88], [-2.08, 2.95, 13.96], [-4.17, 1.47, 13.96], [-2.08, 0.0, 13.96], [-4.17, 0.0, 16.04], [-2.08, 4.42, 16.04], [-4.17, 2.95, 16.04], [-2.08, 2.95, 18.13], [-4.17, 1.47, 18.13], [-2.08, 0.0, 18.13], [-4.17, 0.0, 20.21], [-2.08, 4.42, 20.21], [-4.17, 2.95, 20.21], [-2.08, 2.95, 22.29], [-4.17, 1.47, 22.29], [-2.08, 0.0, 22.29], [-4.18, 5.89, 24.39], [-2.09, 4.41, 24.36], [-4.17, 2.96, 24.35], [-2.17, 2.96, 26.48], [-4.18, 1.47, 26.42], [-2.01, 0.04, 26.37], [-4.11, 5.74, 28.2], [-2.12, 4.46, 28.42], [-4.25, 2.81, 28.69], [-8.33, 5.79, 7.86], [-6.25, 4.35, 7.85], [-8.33, 2.87, 7.58], [-6.25, 2.94, 9.77], [-8.33, 1.46, 9.8], [-6.25, 0.01, 9.84], [-8.33, 0.0, 11.9], [-6.25, 4.42, 11.89], [-0.0, 2.95, 11.88], [-6.25, 2.95, 13.96], [0.0, 1.47, 13.96], [-6.25, 0.0, 13.96], [0.0, 0.0, 16.04], [-6.25, 4.42, 16.04], [0.0, 2.95, 16.04], [-6.25, 2.95, 18.13], [0.0, 1.47, 18.13], [-6.25, 0.0, 18.13], [0.0, 0.0, 20.21], [-6.25, 4.42, 20.21], [0.0, 2.95, 20.21], [-6.25, 2.95, 22.29], [0.0, 1.47, 22.29], [-6.25, 0.0, 22.29], [-8.32, 0.01, 24.35], [-6.25, 4.44, 24.39], [-8.33, 2.96, 24.4], [-6.17, 2.98, 26.49], [-8.33, 1.51, 26.47], [-6.34, 5.91, 26.51], [-0.13, 5.88, 28.74], [-6.27, 4.56, 28.73], [-8.28, 3.03, 28.4], [-5.76, 3.17, 56.45], [-3.5, 5.0, 56.25], [-3.5, 1.34, 56.25], [-0.8, 0.23, 56.22], [-5.13, 0.22, 54.0], [-2.28, 3.18, 54.08], [-7.66, 4.31, 54.19], [-7.66, 2.04, 54.18], [-0.62, 0.24, 51.94], [-3.45, 4.97, 51.76], [-3.5, 1.39, 51.77], [-6.16, 3.18, 51.59], [-1.99, 3.18, 49.62], [-7.61, 4.97, 49.45], [-7.67, 1.39, 49.45], [-4.78, 0.24, 49.28], [-0.92, 0.21, 47.13], [-6.44, 3.16, 47.13], [-3.52, 4.3, 47.14], [-3.44, 2.04, 47.13], [-4.78, 0.24, 44.99], [-7.61, 4.97, 44.82], [-7.67, 1.39, 44.82], [-1.99, 3.18, 44.65], [-6.16, 3.18, 42.67], [-3.45, 4.97, 42.5], [-3.5, 1.39, 42.5], [-0.62, 0.24, 42.33], [-5.09, 0.21, 40.19], [-2.27, 3.16, 40.19], [-7.69, 4.3, 40.19], [-7.61, 2.04, 40.19], [-0.62, 0.24, 38.05], [-3.45, 4.97, 37.87], [-3.5, 1.39, 37.88], [-6.16, 3.18, 37.7], [-1.99, 3.18, 35.73], [-7.61, 4.97, 35.56], [-7.67, 1.39, 35.56], [-4.8, 0.24, 35.43], [-0.94, 0.21, 33.23], [-6.43, 3.19, 33.18], [-3.5, 4.32, 33.33], [-3.52, 2.06, 33.37], [-4.72, 0.3, 31.2], [-7.43, 5.04, 30.79], [-7.71, 1.39, 30.9], [-1.94, 3.14, 31.0]], "largest_force_eV_per_A": 0.024}, "notes_on_the_results": {"warnings": ["Alone, the slab of SrP has states deep in its gap, as a face that isn't fully reconstructed does. Its bare levels, the dipole and the work may therefore be far from a real surface's, and so may the line-up where the crystals hardly bond.", "The joined cell has next to no gap in r²SCAN, so the offsets depend on how the states there are filled."]}, "run_times": ["structure search with the learned potential PET-MAD and D3 (114 atoms): 185 s on 16 vCPUs (AMD EPYC).", "r²SCAN+rVV10 potentials and edges of a bulk crystal in our DFT code, 2 runs (3 to 12 atoms): 7 s each on 16 vCPUs (AMD EPYC).", "HSE06 band edges of a bulk crystal in our DFT code, 2 runs (3 to 12 atoms): 9 to 15 s each on 16 vCPUs (AMD EPYC, Intel Xeon).", "r²SCAN+rVV10 relaxation of a slab in our DFT code, 3 runs (48 to 114 atoms): 121 to 516 s each on 16 vCPUs (AMD EPYC, Intel Xeon).", "r²SCAN+rVV10 single point of a slab in our DFT code, 3 runs (48 to 114 atoms): 63 to 198 s each on 16 vCPUs (AMD EPYC, Intel Xeon)."]}